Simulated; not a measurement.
{"property": "local vibrational modes of a defect", "host": "zinc-blende InP", "formula": "InP", "defect": "Be on a site of In paired with P on a site of In", "symbol": "Be_In–P_In", "charge": "-1", "space_group_of_the_host": "F-43m", "series": ["Local modes of Be on a site of In paired with another defect, in zinc-blende InP", "Local modes of Be_In–P_In in zinc-blende InP, by charge", "Local modes of Be_In–P_In(-1) across hosts"], "method": "Every value is calculated by DFT, and not measured, in the plane-wave PAW program VASP 6.6.1, and is in the meta-GGA r²SCAN unless it's under another method's name. The cell has 64 sites, on the lattice of r²SCAN in our DFT code, with a shifted 2×2×2 k-mesh, a cutoff of 500 eV and the PAW files Be, In_d and P_GW. Its charge has a uniform background, and its forces no correction for that. Each run began with a rough one in PBEsol, from neutral atoms, whose mismatch in charge can set off a BRMIX warning there. The form and spin that it starts from were the lowest at this charge in HSE06, in a search of many sites, shapes and spins in our DFT code, on an earlier build, in which this charge is stable for some Fermi levels. That leaves out states whose carrier spreads into the host's bands. Such a search misses a lower form in about 4% of cases. r²SCAN relaxed that start, and moved each light atom (Be#2 and P#1) by ±0.02 Å along three axes. The other force constants began as the perfect supercell's in r²SCAN, with guessed springs for new bonds. Those that a local mode needs were then calculated, by further moves along it, until at least 95% of it lay along calculated moves. That analysis is by our own code. To compare methods, r²SCAN, the screened hybrid HSE06 and the GGAs PBEsol and RPBE were each set to relax the defect in a cell of 64 sites with one k-point, and to move it there along the highest of those modes, up to three (only the highest of a degenerate set), allowing for a small change in their shape. All keep that one lattice. Each method's own would change its values. There is no dispersion term, spin–orbit coupling, temperature or zero-point expansion of the lattice.", "lab_check": "For modes of heavier atoms, r²SCAN passed a check against 45 measured lines in semiconductors, with none in an oxide. It found no mode for one. Its harmonic values of the rest were 2.0% off on average and 9% at worst, and its changes between defects in one host were 8% off, with the right sign in 269 of the 270 that were over 3%. HSE06 was about 2% off, and PBEsol and RPBE 3 to 4% too low. Over both H and heavier atoms, 45 isotope shifts were 4.6% off. Most of the measured lines were read in abstracts, reviews and tables, and no mode in a gap of the host's bands was among them.", "known_error": "No larger cell was tried in this host. In silicon, a cell of this size with this k-mesh mostly gave wavenumbers up to 3% lower than one of 216 sites, and another structure for H beside Pt or Ag. Harder PAW files at 950 eV changed 115 defects' modes by 0.5% on average and 7% at most. Moving every atom changed three defects' by at most 0.2%. A mode near a band's edge can count as local in one cell and not in another, and one can be missed if it's weakly localised, above all in a gap, or if it lies mostly on a displaced neighbour. Under 1,000 cm⁻¹ HSE06's values, which come from its forces, are now and then rough. ", "definitions": "A local mode here lies outside the perfect crystal's phonon bands (over 1% above their top, or in a gap and 2.5% clear of them), and has at least 30% of its kinetic energy on the light atoms and their neighbours. The defect's other atoms may have modes of their own, which are given apart, and only where they were calculated and lie over 2% above the bands. The point group is that of the atoms within about 3 Å of the defect, to 0.05 Å. Modes that it makes degenerate are given as one, at their mean, since the cell's shape and its k-points can split them, and can lower the point group too. Wavenumbers are harmonic unless they're called anharmonic, and are for each element's commonest isotope. Whether a mode shows in infrared absorption or Raman scattering isn't calculated. A light atom's force constants and own wavenumbers are with every other atom held, along its three principal axes, and aren't lines of a spectrum. Its quartiles are those of the wavenumbers among which its kinetic energy along that axis is shared once all atoms move. Inside the host's bands these are rough, since they rest mostly on the perfect crystal's force constants, and are no sharp lines. A small v is a vacancy.", "notes": ["In the search this charge was stable over less than 0.15 eV of Fermi levels in HSE06 and not stable in r²SCAN, so it may not occur in equilibrium.", "In the run with a net spin of 2 μB the energy stopped changing before the density was self-consistent, so that energy is rough.", "It may have further local modes, whose calculation didn't settle.", "A light atom's bond is 1.0% off that of the search, whose cell had 216 sites, so this cell may be too small for it."], "structure_in_r²SCAN": {"shape": "One P lies on a 4-fold site of In, with 4 P at 2.32 to 2.90 Å. One Be lies on a 4-fold site of In, with 4 P at 2.24 to 2.26 Å. Those two atoms are 3.97 Å apart.", "point_group": "Cs", "atoms_Å": {"P#1": "0.000 0.000 0.000", "Be#2": "-0.093 -2.806 -2.806", "P#3": "1.292 -4.050 -4.051", "P#4": "1.081 -1.457 -1.458", "P#5": "-1.363 -1.476 -4.119", "P#6": "-1.363 -4.120 -1.476", "P#7": "-1.398 -1.211 1.408", "P#8": "-1.398 1.407 -1.210", "P#9": "1.458 1.774 1.772", "In#10": "2.923 0.294 3.163", "In#11": "2.925 3.164 0.293", "In#12": "0.059 3.230 3.229"}, "largest_force_left_eV/Å": 0.006}, "electrons_in_r²SCAN": {"net_spin_μB": 0, "least_gap_within_one_spin_at_the_k_point_eV": 0.48, "energies_of_other_net_spins_above_it_unrelaxed_with_64_sites_and_one_k_point_eV": {"2 μB": 0.92}}, "top_of_the_host's_phonon_bands_in_r²SCAN": "341 cm⁻¹, from the force constants of a perfect cell of 216 sites. Those lack the long-range field of the longest longitudinal optical waves, which may lie higher, or in a gap. Without that field a gap among the optical bands can also close, and a mode in it then isn't listed.", "local_modes": [{"r²SCAN_wavenumber_cm⁻¹": 469, "degeneracy": 1, "lies": "37% above the host's phonon bands", "shares_of_its_kinetic_energy": {"Be#2": 0.82, "P#3": 0.09, "P#4": 0.06}, "moves_for_a_longest_of_1": {"Be#2": "-0.23 0.69 0.69", "P#3": "0.09 -0.11 -0.11", "P#4": "-0.06 -0.09 -0.09", "P#5": "0.02 -0.04 -0.02", "P#6": "0.02 -0.02 -0.04"}, "changes_of_bonds_with_those_moves": {"Be#2–P#4": -0.84, "Be#2–P#3": 1.09, "Be#2–P#6": -0.16, "Be#2–P#5": -0.16}, "direction_of_Be#2's_move": "14° from a ⟨110⟩ direction", "by_method_with_64_sites_and_one_k_point_cm⁻¹": {"r²SCAN": 475, "HSE06": 484, "PBEsol": 475, "RPBE": 497}, "methods'_range_as_%_of_their_mean": 4.6}, {"r²SCAN_wavenumber_cm⁻¹": 458, "degeneracy": 1, "lies": "34% above the host's phonon bands", "shares_of_its_kinetic_energy": {"Be#2": 0.81, "P#4": 0.08, "P#6": 0.04, "P#5": 0.03, "P#3": 0.03}, "moves_for_a_longest_of_1": {"Be#2": "-0.97 -0.17 -0.15", "P#3": "0.09 -0.03 -0.04", "P#4": "0.12 0.08 0.08", "P#5": "0.09 -0.03 0.05", "P#6": "0.09 0.05 -0.03"}, "changes_of_bonds_with_those_moves": {"Be#2–P#4": 0.87, "Be#2–P#3": 0.51, "Be#2–P#6": -0.66, "Be#2–P#5": -0.63}, "direction_of_Be#2's_move": "13° from a ⟨100⟩ direction", "by_method_with_64_sites_and_one_k_point_cm⁻¹": {"r²SCAN": 467, "HSE06": 479, "PBEsol": 473, "RPBE": 488}, "methods'_range_as_%_of_their_mean": 4.3}, {"r²SCAN_wavenumber_cm⁻¹": 454, "degeneracy": 1, "lies": "33% above the host's phonon bands", "shares_of_its_kinetic_energy": {"Be#2": 0.82, "P#5": 0.08, "P#6": 0.08}, "moves_for_a_longest_of_1": {"Be#2": "0.01 -0.70 0.71", "P#3": "0.00 0.04 -0.04", "P#5": "-0.07 0.10 -0.11", "P#6": "0.07 0.11 -0.10"}, "changes_of_bonds_with_those_moves": {"Be#2–P#6": -0.98, "Be#2–P#5": 1.0}, "direction_of_Be#2's_move": "1° from a ⟨110⟩ direction", "by_method_with_64_sites_and_one_k_point_cm⁻¹": {"r²SCAN": 452, "HSE06": 461, "PBEsol": 458, "RPBE": 471}, "methods'_range_as_%_of_their_mean": 4.1}, {"r²SCAN_wavenumber_cm⁻¹": 353, "degeneracy": 1, "lies": "3% above the host's phonon bands, but so near them that the longest longitudinal optical waves, which the cell lacks, may reach it", "shares_of_its_kinetic_energy": {"P#1": 0.39, "P#8": 0.22, "P#7": 0.19, "P#4": 0.08}, "moves_for_a_longest_of_1": {"P#1": "0.03 -0.70 0.72", "P#3": "0.01 -0.02 0.05", "P#4": "0.00 0.31 -0.32", "P#5": "0.08 0.08 0.08", "P#6": "-0.06 -0.13 -0.10", "P#7": "0.34 0.60 -0.11", "P#8": "-0.40 0.07 -0.62", "P#9": "0.06 0.03 -0.10"}, "changes_of_bonds_with_those_moves": {"P#1–P#8": 1.42, "P#1–P#7": -1.36}, "direction_of_P#1's_move": "2° from a ⟨110⟩ direction"}, {"r²SCAN_wavenumber_cm⁻¹": 352, "degeneracy": 1, "lies": "3% above the host's phonon bands, but so near them that the longest longitudinal optical waves, which the cell lacks, may reach it", "shares_of_its_kinetic_energy": {"P#1": 0.2, "P#4": 0.19, "P#7": 0.09, "P#8": 0.08, "P#3": 0.04, "P#5": 0.04, "P#6": 0.04, "P#9": 0.04}, "moves_for_a_longest_of_1": {"P#1": "-0.09 0.73 0.68", "Be#2": "-0.36 -0.27 -0.27", "P#3": "0.12 0.31 0.34", "P#4": "-0.28 -0.67 -0.65", "P#5": "0.28 0.03 0.36", "P#6": "0.30 0.34 0.01", "P#7": "0.02 -0.47 -0.46", "P#8": "0.05 -0.48 -0.43", "P#9": "0.31 -0.26 -0.20", "In#10": "-0.03 0.04 -0.04", "In#11": "-0.03 -0.04 0.03"}, "changes_of_bonds_with_those_moves": {"Be#2–P#4": -0.43, "Be#2–P#3": -0.36, "Be#2–P#6": -0.57, "Be#2–P#5": -0.55, "P#1–P#8": -0.24, "P#1–P#7": -0.14, "P#1–P#4": 1.62, "P#1–P#9": -0.94}}, {"r²SCAN_wavenumber_cm⁻¹": 349, "degeneracy": 1, "lies": "2% above the host's phonon bands, but so near them that the longest longitudinal optical waves, which the cell lacks, may reach it", "shares_of_its_kinetic_energy": {"P#1": 0.3, "P#7": 0.24, "P#8": 0.23, "P#4": 0.03}, "moves_for_a_longest_of_1": {"P#1": "1.00 -0.01 -0.08", "Be#2": "-0.11 -0.05 -0.06", "P#3": "-0.08 -0.06 -0.11", "P#4": "-0.18 0.18 0.21", "P#5": "0.05 0.02 0.03", "P#6": "0.07 0.01 0.02", "P#7": "-0.85 -0.27 -0.18", "P#8": "-0.82 -0.21 -0.21", "P#9": "0.04 -0.09 -0.01"}, "changes_of_bonds_with_those_moves": {"Be#2–P#4": 0.26, "P#1–P#8": 1.04, "P#1–P#7": 1.18, "P#1–P#4": -0.84, "P#1–P#9": -0.49}, "direction_of_P#1's_move": "5° from a ⟨100⟩ direction"}, {"r²SCAN_wavenumber_cm⁻¹": 265, "degeneracy": 1, "lies": "in the gap between the host's phonon bands, from 179 to 295 cm⁻¹", "motion": "It's mostly a motion of other atoms, with under a tenth of its kinetic energy on Be#2 and P#1.", "shares_of_its_kinetic_energy": {"P#7": 0.34, "P#8": 0.26, "P#4": 0.21, "P#5": 0.02}, "moves_for_a_longest_of_1": {"P#1": "0.01 0.05 -0.07", "Be#2": "0.02 -0.15 0.15", "P#3": "0.02 -0.09 0.10", "P#4": "-0.02 0.58 -0.54", "P#5": "0.09 -0.17 0.15", "P#6": "-0.06 -0.17 0.16", "P#7": "0.70 -0.70 0.11", "P#8": "-0.64 -0.08 0.60"}}, {"r²SCAN_wavenumber_cm⁻¹": 259, "degeneracy": 1, "lies": "in the gap between the host's phonon bands, from 179 to 295 cm⁻¹", "motion": "It's mostly a motion of other atoms, with under a tenth of its kinetic energy on Be#2 and P#1.", "shares_of_its_kinetic_energy": {"P#4": 0.22, "P#7": 0.18, "P#8": 0.17, "P#9": 0.09, "P#5": 0.05, "P#6": 0.04, "Be#2": 0.04, "P#3": 0.03, "P#1": 0.02}, "moves_for_a_longest_of_1": {"P#1": "0.06 0.22 0.21", "Be#2": "-0.67 -0.24 -0.28", "P#3": "-0.36 -0.02 -0.02", "P#4": "0.28 -0.66 -0.69", "P#5": "-0.36 0.22 -0.18", "P#6": "-0.36 -0.16 0.17", "P#7": "-0.35 -0.09 0.82", "P#8": "-0.38 0.76 -0.08", "P#9": "0.45 0.30 0.32", "In#10": "-0.05 0.06 -0.09", "In#11": "-0.05 -0.08 0.05", "In#12": "0.04 -0.04 -0.04"}, "changes_of_bonds_with_those_moves": {"P#1–P#8": 0.75, "P#1–P#7": 0.78, "P#1–P#4": 1.22, "P#1–P#9": 0.31}}, {"r²SCAN_wavenumber_cm⁻¹": 257, "degeneracy": 1, "lies": "in the gap between the host's phonon bands, from 179 to 295 cm⁻¹", "shares_of_its_kinetic_energy": {"P#4": 0.32, "P#3": 0.21, "P#1": 0.07, "P#8": 0.07, "Be#2": 0.06, "P#7": 0.06, "P#5": 0.03, "P#6": 0.02}, "moves_for_a_longest_of_1": {"P#1": "-0.24 -0.28 -0.28", "Be#2": "-0.08 0.57 0.60", "P#3": "-0.56 0.43 0.41", "P#4": "1.00 0.05 0.05", "P#5": "-0.06 0.23 0.15", "P#6": "-0.07 0.11 0.24", "P#7": "-0.05 -0.37 -0.23", "P#8": "-0.04 -0.24 -0.38", "P#9": "0.09 0.03 0.03"}, "changes_of_bonds_with_those_moves": {"Be#2–P#3": -0.11, "P#1–P#4": 0.16, "P#1–P#9": 0.54}}, {"r²SCAN_wavenumber_cm⁻¹": 238, "degeneracy": 1, "lies": "in the gap between the host's phonon bands, from 179 to 295 cm⁻¹", "shares_of_its_kinetic_energy": {"P#5": 0.17, "P#3": 0.16, "P#4": 0.15, "P#9": 0.1, "Be#2": 0.09, "P#1": 0.03, "P#6": 0.03}, "moves_for_a_longest_of_1": {"P#1": "-0.27 -0.09 -0.07", "Be#2": "0.91 -0.42 0.03", "P#3": "0.50 -0.42 -0.31", "P#4": "0.65 -0.23 0.03", "P#5": "0.53 -0.39 0.33", "P#6": "0.26 0.05 -0.08", "P#7": "-0.18 -0.06 0.01", "P#8": "-0.20 0.08 -0.11", "P#9": "0.37 0.30 0.30", "In#10": "-0.08 0.07 -0.05", "In#11": "-0.07 -0.06 0.07", "In#12": "0.05 -0.04 -0.04"}, "changes_of_bonds_with_those_moves": {"P#1–P#4": 0.46, "P#1–P#9": 0.78}}, {"r²SCAN_wavenumber_cm⁻¹": 236, "degeneracy": 1, "lies": "in the gap between the host's phonon bands, from 179 to 295 cm⁻¹", "shares_of_its_kinetic_energy": {"P#6": 0.3, "P#5": 0.15, "P#4": 0.12, "Be#2": 0.11, "P#3": 0.03}, "moves_for_a_longest_of_1": {"P#1": "-0.10 0.00 -0.07", "Be#2": "0.24 0.65 -0.72", "P#3": "0.13 0.06 -0.24", "P#4": "0.17 0.37 -0.38", "P#5": "-0.22 0.42 -0.41", "P#6": "0.43 0.53 -0.55", "P#7": "-0.08 -0.10 0.10", "P#8": "-0.02 -0.12 0.04", "P#9": "0.11 0.11 0.06", "In#11": "-0.04 -0.01 0.03"}, "changes_of_bonds_with_those_moves": {"P#1–P#8": -0.18, "P#1–P#7": 0.14, "P#1–P#9": 0.25}}, {"r²SCAN_wavenumber_cm⁻¹": 202, "degeneracy": 1, "lies": "in the gap between the host's phonon bands, from 179 to 295 cm⁻¹", "shares_of_its_kinetic_energy": {"P#9": 0.28, "P#1": 0.11, "In#11": 0.1, "In#10": 0.09, "In#12": 0.09, "P#7": 0.07, "P#8": 0.07, "P#4": 0.04}, "moves_for_a_longest_of_1": {"P#1": "0.56 0.20 0.18", "Be#2": "-0.15 0.20 0.21", "P#3": "-0.13 0.14 0.14", "P#4": "-0.12 0.26 0.27", "P#5": "-0.07 0.03 -0.02", "P#6": "-0.08 -0.03 0.03", "P#7": "0.37 0.19 -0.29", "P#8": "0.37 -0.29 0.17", "P#9": "0.58 0.57 0.58", "In#10": "-0.17 0.14 -0.20", "In#11": "-0.19 -0.21 0.14", "In#12": "0.16 -0.18 -0.18"}, "changes_of_bonds_with_those_moves": {"P#1–P#8": -0.17, "P#1–P#7": -0.17, "P#1–P#4": -0.41, "P#1–P#9": 0.48}}, {"r²SCAN_wavenumber_cm⁻¹": 193, "degeneracy": 1, "lies": "in the gap between the host's phonon bands, from 179 to 295 cm⁻¹", "motion": "It mainly stretches P#9–P#1.", "shares_of_its_kinetic_energy": {"P#1": 0.3, "P#4": 0.17, "P#9": 0.14, "P#8": 0.03, "P#7": 0.03}, "moves_for_a_longest_of_1": {"P#1": "-0.82 -0.39 -0.43", "Be#2": "-0.21 -0.09 -0.07", "P#4": "-0.74 0.10 0.11", "P#5": "-0.04 -0.01 -0.06", "P#6": "-0.06 -0.07 0.01", "P#7": "-0.23 -0.14 -0.15", "P#8": "-0.24 -0.12 -0.17", "P#9": "0.44 0.37 0.37", "In#10": "-0.04 0.00 -0.08", "In#11": "-0.04 -0.08 -0.01", "In#12": "-0.05 -0.04 -0.04"}, "changes_of_bonds_with_those_moves": {"P#1–P#8": -0.32, "P#1–P#7": -0.31, "P#1–P#4": -0.6, "P#1–P#9": 1.58}, "direction_of_P#1's_move": "20° from a ⟨111⟩ direction"}], "light_atoms_in_r²SCAN": [{"atom": "Be#2", "neighbours_Å": {"P#4": 2.24, "P#3": 2.24, "P#6": 2.259, "P#5": 2.259}, "principal_axes": [{"axis": "-0.19 0.70 0.69", "force_constant_eV/Å²": 6.33, "own_wavenumber_cm⁻¹": 437, "quartiles_cm⁻¹": [470, 470, 470]}, {"axis": "0.98 0.16 0.11", "force_constant_eV/Å²": 5.98, "own_wavenumber_cm⁻¹": 425, "quartiles_cm⁻¹": [460, 460, 460]}, {"axis": "0.04 -0.70 0.71", "force_constant_eV/Å²": 5.9, "own_wavenumber_cm⁻¹": 422, "quartiles_cm⁻¹": [450, 450, 450]}]}, {"atom": "P#1", "neighbours_Å": {"P#8": 2.324, "P#7": 2.324, "P#4": 2.327, "P#9": 2.9}, "principal_axes": [{"axis": "0.00 -0.71 0.71", "force_constant_eV/Å²": 8.3, "own_wavenumber_cm⁻¹": 270, "quartiles_cm⁻¹": [180, 280, 350]}, {"axis": "0.94 -0.24 -0.25", "force_constant_eV/Å²": 7.72, "own_wavenumber_cm⁻¹": 260, "quartiles_cm⁻¹": [150, 240, 350]}, {"axis": "0.35 0.66 0.66", "force_constant_eV/Å²": 6.48, "own_wavenumber_cm⁻¹": 239, "quartiles_cm⁻¹": [160, 190, 310]}]}], "bonds_by_method_with_64_sites_and_one_k_point_Å": {"mean from Be#2 to P#4, P#3, P#6 and P#5": {"r²SCAN": 2.244, "HSE06": 2.243, "PBEsol": 2.237, "RPBE": 2.219}, "mean from P#1 to P#8, P#7 and P#4": {"r²SCAN": 2.332, "HSE06": 2.313, "PBEsol": 2.366, "RPBE": 2.346}}, "host_crystal": {"primitive_cell_Å": ["2.9534 -2.9534 0.0000", "-2.9534 0.0000 -2.9533", "2.9534 2.9534 0.0000"], "supercell_matrices": {"64 sites": [[-2, -4, -2], [-2, 0, 2], [-2, 0, -2]]}}, "run_times": ["r²SCAN relaxation, force constants and local modes, in VASP, in the small cell, on a 2×2×2 k-mesh (64 atoms): 9,572 s on 32 vCPUs (AMD EPYC).", "r²SCAN relaxation and displacements, in VASP, in the small cell (64 atoms): 1,810 s on 16 vCPUs (AMD EPYC).", "HSE06 relaxation and displacements, in VASP, in the small cell (64 atoms): 2,735 s on 32 vCPUs (Intel Xeon).", "PBEsol relaxation and displacements, in VASP, in the small cell (64 atoms): 667 s on 16 vCPUs (AMD EPYC).", "RPBE relaxation and displacements, in VASP, in the small cell (64 atoms): 700 s on 16 vCPUs (AMD EPYC).", "r²SCAN single point at another spin, in VASP, in the small cell (64 atoms): 316 s on 16 vCPUs (AMD EPYC)."]}